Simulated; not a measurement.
{"formula": "CaPd2Au", "space_group": "R-3m", "property": "orbital make-up of the electronic states", "method": {"name": "r²SCAN, with Löwdin's projections of the states", "program": "our DFT code", "known_error": "In our tests on 61 crystals, our DFT code and VASP agreed within 0.05 eV on a centre and 1 point on a share nine times in ten, but another choice of orbitals often changes a share by 10 to 60% of itself, and typically moves a centre by 0.1 eV, or by 0.3 for an early metal's d and 0.7 for a metal's p."}, "notes": ["Our DFT code projects the states on free atoms' orbitals, made orthogonal by Löwdin's method, and our own script averages over energy, so counts and shares are approximate.", "A shell's centre is the mean energy of the middle 80% of its filled states, over all its element's atoms, and its marks are the means around their 10% and 90% points. Its count includes its share of the bonds, so a formally empty shell has one too.", "Energies are from the Fermi level, and states are counted down to −12 eV. A shell may have gaps between its marks, so its centre is a mean and needn't be a level. Weight in a distant band can pull a mark far out, and the centre too.", "Densities of states are of both spins, and are converged to about 5%, except beside narrow peaks and in dips. Those at the Fermi level are averaged over about 0.1 eV, so beside a steep edge they take in its tail.", "The rest of the states lies in shells that aren't named, such as most elements' outer s, or in no orbital, as between the atoms. Most metals' empty p shells aren't projected on, so their neighbours' counts and shares take in part of that weight.", "The empty d shell of Ca is projected on for the shares, and not for the counts.", "The d shell of Ca is wide enough to take in part of the neighbours' states, so its weight at the Fermi level can be too high.", "These states are calculated without spin–orbit coupling, which would split Au 5d."], "caution": "The crystal's structure or ground state is in some doubt; see the notes after the results.", "values": {"filled_shells": {"Pd 4d": {"electrons_per_atom": 9.5, "centre_eV": -2.54, "lower_mark_eV": -4.6, "upper_mark_eV": -1.0}, "Au 5d": {"electrons_per_atom": 9.8, "centre_eV": -4.5, "lower_mark_eV": -5.5, "upper_mark_eV": -2.2}}, "states_at_the_fermi_level_per_eV_per_atom": 0.39, "mean_states_per_eV_per_atom_in_ranges_from_the_fermi_level": {"−1.5 to 0 eV": 0.82, "−0.3 to 0 eV": 0.41, "0 to 0.3 eV": 0.37, "0 to 1.5 eV": 0.35}, "shares_at_the_fermi_level_percent": {"Pd 4d": 50, "Ca 3d": 9, "Au 5d": 5, "the rest": 36}, "states_at_the_fermi_level_per_eV_per_atom_of_its_element": {"Ca 3d": 0.13, "Pd 4d": 0.39, "Au 5d": 0.079}}, "structure": {"cell": {"a": 5.439, "c": 26.831}, "sites": [["Ca", "3a", 0, 0, 0], ["Ca", "6c", 0, 0, 0.1389], ["Pd", "18h", 0.1649, 0.8351, 0.2485], ["Au", "3b", 0, 0, 0.5], ["Au", "6c", 0, 0, 0.3332]], "relaxed_in": "r²SCAN", "starting_structure": "a guess, made by putting other elements into another crystal's structure, and relaxing or resizing it with learned potentials"}, "ground_state": {"method": "r²SCAN", "program": "our DFT code", "energy_above_hull_meV_per_atom": 0, "magnetic_order": "none"}, "notes_on_the_results": {"notes": ["Within 1.5 eV of the Fermi level the density of states, per eV and atom and averaged over about 0.1 eV, is highest (1.64) at the lower end of that range. Within 1.5 eV of the Fermi level it is lowest (0.26) at +0.40 eV.", "The remaining notes are on the crystal's structure and ground state.", "Learned potentials relaxed some other structures of this formula and put them higher, and DFT didn't calculate them, so one may still be lower."]}, "run_times": {"this_property": ["Our DFT code, r²SCAN single point with density of states, 2 runs (12 atoms, 8×8×8 k-mesh, 14×14×14 k-mesh for the density of states): 44 to 54 s each on 16 vCPUs (AMD EPYC).", "Of these, the runs added for the analysis of the shells (methods run: r²SCAN) used 14 vCPU-minutes.", "Of these, the runs added for the analysis of the Fermi level (methods run: r²SCAN) used 12 vCPU-minutes.", "A calculation may also rest on runs that weren't added for it."]}}